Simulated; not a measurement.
{"formula": "RhPt3Sb8", "space_group": "R-3", "property": "orbital make-up of the electronic states", "method": {"name": "r²SCAN, with Löwdin's projections of the states", "program": "our DFT code", "known_error": "In our tests on 61 crystals, our DFT code and VASP agreed within 0.05 eV on a centre and 1 point on a share nine times in ten, but another choice of orbitals often changes a share by 10 to 60% of itself, and typically moves a centre by 0.1 eV, or by 0.3 for an early metal's d and 0.7 for a metal's p."}, "notes": ["Our DFT code projects the states on free atoms' orbitals, made orthogonal by Löwdin's method, and our own script averages over energy, so counts and shares are approximate.", "A shell's centre is the mean energy of the middle 80% of its filled states, over all its element's atoms, and its marks are the means around their 10% and 90% points. Its count includes its share of the bonds, so a formally empty shell has one too.", "Energies are from the Fermi level, and states are counted down to −12 eV, or −17 for Sb 5s and Sb 5p. A shell may have gaps between its marks, so its centre is a mean and needn't be a level. Weight in a distant band can pull a mark far out, and the centre too.", "Densities of states are of both spins, and are converged to about 5%, except beside narrow peaks and in dips. Those at the Fermi level are averaged over about 0.1 eV, so beside a steep edge they take in its tail.", "The rest of the states lies in shells that aren't named, such as most elements' outer s, or in no orbital, as between the atoms. Most metals' empty p shells aren't projected on, so their neighbours' counts and shares take in part of that weight.", "These states are calculated without spin–orbit coupling, which would split Pt 5d and Sb 5p."], "values": {"filled_shells": {"Rh 4d": {"electrons_per_atom": 8.4, "centre_eV": -2.49, "lower_mark_eV": -4.6, "upper_mark_eV": -1.2}, "Pt 5d": {"electrons_per_atom": 9.0, "centre_eV": -3.71, "lower_mark_eV": -5.5, "upper_mark_eV": -2.2}, "Sb 5s": {"electrons_per_atom": 1.7, "centre_eV": -9.2, "lower_mark_eV": -11.4, "upper_mark_eV": -3.8}, "Sb 5p": {"electrons_per_atom": 3.2, "centre_eV": -3.1, "lower_mark_eV": -6.9, "upper_mark_eV": -0.5}}, "states_at_the_fermi_level_per_eV_per_atom": 0.27, "mean_states_per_eV_per_atom_in_ranges_from_the_fermi_level": {"−1.5 to 0 eV": 0.63, "−0.3 to 0 eV": 0.42, "0 to 0.3 eV": 0.25, "0 to 1.5 eV": 0.23}, "shares_at_the_fermi_level_percent": {"Sb 5p": 79, "Pt 5d": 5, "Rh 4d": 4, "Sb 5s": 4, "the rest": 8}, "states_at_the_fermi_level_per_eV_per_atom_of_its_element": {"Rh 4d": 0.14, "Pt 5d": 0.052, "Sb 5s": 0.015, "Sb 5p": 0.31}}, "structure": {"cell": {"a": 9.182, "c": 11.209}, "sites": [["Rh", "3a", 0, 0, 0], ["Pt", "9e", 0.5, 0, 0], ["Sb", "6c", 0, 0, 0.3751], ["Sb", "18f", 0.0009, 0.2469, 0.8773]], "relaxed_in": "r²SCAN", "starting_structure": "a guess, made by putting other elements into another crystal's structure, and relaxing or resizing it with learned potentials"}, "ground_state": {"method": "r²SCAN", "program": "our DFT code", "energy_above_hull_meV_per_atom": 23, "magnetic_order": "none"}, "notes_on_the_results": {"notes": ["Within 1.5 eV of the Fermi level the density of states, per eV and atom and averaged over about 0.1 eV, is highest (0.96) at the lower end of that range. Within 1.5 eV of the Fermi level it is lowest (0.020) at +0.50 eV."]}, "run_times": {"this_property": ["Our DFT code, r²SCAN single point with density of states (12 atoms, 6×6×6 k-mesh, 10×10×10 k-mesh for the density of states): 32 s on 16 vCPUs (AMD EPYC)."]}}